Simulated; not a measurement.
{"series": "Adsorption of water and the alcohols, ROH, on fluorinated monoclinic HfO₂(-111), with 18.3 F per nm², beyond DFT", "what_changes": "the group R", "about": "These values are gathered from the members' own records, and the series may have further members that aren't given here. A pair of members is compared in the methods that have both. The methods disagree on it if two put it in opposite orders, each by more than any stated margin, and it's otherwise too close to tell if one is within that margin. Signs are counted likewise. A percentage is null where the mean size is within the margin. Agreement between methods doesn't show that they're right.", "quantities": [{"quantity": "adsorption energy, in eV", "methods_and_checks": ["Plane-wave PAW DFT, with one adsorbate in a periodic slab's cell. A learned potential proposed the poses, r²SCAN+rVV10 relaxed the best, and the other functionals took its lowest structure, which they relaxed again on metals and left as it was elsewhere, so another form may be lower in them. Each value is for the lowest structure found in which the adsorbate stays whole, counted from the clean slab and the free adsorbate, and is negative for binding. A member that reacted in every start, or in effect in its lowest structure, is missing. Reactions weren't searched for and no barrier was calculated, so a member with no remark on a lower product may be only metastable too. Members can also differ in their cell, as each one's coverage shows, and unlike surfaces in their slab's thickness and in how fully they're ended. The methods beyond DFT are single points on r²SCAN+rVV10's structures. The RPA takes the whole slab and PBEsol's orbitals, and rSE adds renormalised single excitations. A CCSD(T)-corrected value is RPA+rSE's on the slab, or failing that r²SCAN+rVV10's, plus CCSD(T)'s difference from it on a capped cluster."], "members": [{"member": "H2O", "note": "0.8 per nm²; O bonded to the surface's Hf at 2.27 Å, hydrogen-bonded, with 1 Hf–F bond of the slab opened; counted from a metastable form of the clean slab; in r²SCAN+rVV10 its class is unchecked against measurements; in RPA+rSE its class is unchecked against measurements", "RPA+rSE": -1.11, "RPA": -1.07, "r²SCAN+rVV10": -1.18, "rev-vdW-DF2": -0.97, "RPBE-D3": -0.72, "HSE06-D3": -1.12, "ωB97M-V": -1.15}, {"member": "MeOH", "note": "0.8 per nm²; O bonded to the surface's Hf at 2.24 Å, hydrogen-bonded, with 1 Hf–F bond of the slab opened; counted from a metastable form of the clean slab; in r²SCAN+rVV10 its class is unchecked against measurements; in RPA+rSE its class is unchecked against measurements", "RPA+rSE": -1.32, "RPA": -1.26, "r²SCAN+rVV10": -1.34, "rev-vdW-DF2": -1.13, "RPBE-D3": -0.87, "HSE06-D3": -1.3, "ωB97M-V": -1.33}, {"member": "EtOH", "note": "0.8 per nm²; O bonded to the surface's Hf at 2.23 Å, hydrogen-bonded, with 1 Hf–F bond of the slab opened; counted from a metastable form of the clean slab; in r²SCAN+rVV10 its class is unchecked against measurements; in RPA+rSE its class is unchecked against measurements", "RPA+rSE": -1.43, "RPA": -1.35, "r²SCAN+rVV10": -1.45, "rev-vdW-DF2": -1.22, "RPBE-D3": -0.97, "HSE06-D3": -1.43, "ωB97M-V": -1.45}], "agreement": {"margin": 0.05, "all methods": {"on_each_member's_sign": {"agree": 3, "disagree": 0}, "on_each_pair's_order": {"agree": 3, "disagree": 0}}, "RPA against RPA+rSE": {"on_each_member's_sign": {"agree": 3, "disagree": 0}, "on_each_pair's_order": {"agree": 3, "disagree": 0}, "mean_difference": 0.06, "mean_absolute_difference_as_percent_of_the_mean_size": 4.7, "mean_absolute_difference_in_changes_between_members_as_percent_of_their_mean_size": 12.5}, "r²SCAN+rVV10 against RPA+rSE": {"on_each_member's_sign": {"agree": 3, "disagree": 0}, "on_each_pair's_order": {"agree": 3, "disagree": 0}, "mean_difference": -0.0367, "mean_absolute_difference_as_percent_of_the_mean_size": 2.8, "mean_absolute_difference_in_changes_between_members_as_percent_of_their_mean_size": 15.6}, "rev-vdW-DF2 against RPA+rSE": {"on_each_member's_sign": {"agree": 3, "disagree": 0}, "on_each_pair's_order": {"agree": 3, "disagree": 0}, "mean_difference": 0.18, "mean_absolute_difference_as_percent_of_the_mean_size": 14.0, "mean_absolute_difference_in_changes_between_members_as_percent_of_their_mean_size": 21.9}, "RPBE-D3 against RPA+rSE": {"on_each_member's_sign": {"agree": 3, "disagree": 0}, "on_each_pair's_order": {"agree": 3, "disagree": 0}, "mean_difference": 0.433, "mean_absolute_difference_as_percent_of_the_mean_size": 33.7, "mean_absolute_difference_in_changes_between_members_as_percent_of_their_mean_size": 21.9}, "HSE06-D3 against RPA+rSE": {"on_each_member's_sign": {"agree": 3, "disagree": 0}, "on_each_pair's_order": {"agree": 3, "disagree": 0}, "mean_difference": 0.00333, "mean_absolute_difference_as_percent_of_the_mean_size": 0.8, "mean_absolute_difference_in_changes_between_members_as_percent_of_their_mean_size": 9.4}, "ωB97M-V against RPA+rSE": {"on_each_member's_sign": {"agree": 3, "disagree": 0}, "on_each_pair's_order": {"agree": 3, "disagree": 0}, "mean_difference": -0.0233, "mean_absolute_difference_as_percent_of_the_mean_size": 1.8, "mean_absolute_difference_in_changes_between_members_as_percent_of_their_mean_size": 9.4}}}]}